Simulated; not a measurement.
{"material": "I4/mmm MoSi₂(001) on R-3m AgScO₂(01-12)", "family": "metals on semiconductors and insulators", "design": {"substrate": "AgScO2", "film": "MoSi2", "fit": 1}, "method": "One abrupt interface between two stoichiometric slabs in vacuum, at 0 K, with the film strained to the substrate. Indices are on the axes of each space group's standard setting. Each crystal was relaxed beforehand in r²SCAN+rVV10 in VASP. The learned potential PET-MAD ranked its faces and endings, and with D3 chose the arrangement, and but for magnetic metals and some other magnets set the film's thinning and inner displacements and each slab's far face, which DFT holds as they are. r²SCAN+rVV10 in our DFT code (PAW, 480 eV, dipole correction) relaxed up to 6 Å on each side of the interface, and the same atoms of each slab alone, for up to three pairs of endings. The values are those of the pair with the highest work of separation less the cost of its two cuts, which is the potential's less what the bare slabs gain in DFT. Band edges are those of the unstrained bulk crystals in HSE06, plus any spin–orbit shift from r²SCAN in VASP, lined up by the atoms' potentials in each slab's middle, and followed to the interface along any field there.", "check_against_measurements": {"summary": "The barriers were compared with published measurements on 249 pairs, whatever face was measured and with a pair's two barriers related by its measured gap, and were 0.45 eV off for electrons and 0.53 for holes (root mean square), with the largest misses on wide gaps. Their differences between two substrates under one metal beat predicting none, though for electrons only narrowly without the gaps of over 5 eV, but those between two metals on one substrate didn't: they were 0.44 eV off against 0.38, though 70% of those measured at 0.2 eV or more had the right sign. The works were compared with those of 62 pairs, mostly from liquid drops on ceramics or glass and then raised by 28% (the median by which the solid metals' calculated surface energies exceed their liquids' measured surface tensions), and were 0.76 J/m² too high on average, most of all on nitrides, SiC and diamond, and their differences were worse than predicting none (1.04 against 0.54 J/m²). The dipole is unchecked. Where two metals' barriers were calculated to differ by 0.65 eV or more, the measured difference was typically a third of that, so a ranking of metals is the calculation's, and may not hold in real contacts. The 25 electron barriers that were calculated at 0.6 eV or less, with 1.5 eV or more for holes, were 0.5 eV too low on average. About a fifth of the library was added after this comparison: most of its magnets, ordered alloys and semimetals, every crystal of over 24 atoms, and those with Pr, Nd or a noble gas. Eleven electron barriers with those metals, seven of them Cr's, were then 0.77 eV off, or 0.43 without Cr on BN, which was 2.2 eV too low. Three more were stopped unfinished.", "properties": {"electron barrier": {"bar": "missed, with an error in a change of substrate of 0.63 eV, against a bar of 0.40 and 1.31 for predicting no change", "least_change_taken_as_resolved": "0.65 eV"}, "hole barrier": {"bar": "missed, with an error in a change of substrate of 0.80 eV, against a bar of 0.40 and 1.71 for predicting no change", "least_change_taken_as_resolved": "0.8 eV"}}, "failed": {"a barrier's change between two metals on one substrate": "an error of 0.44 eV, against a bar of 0.40 and 0.38 for predicting no change", "work of separation": "an error in a change of 1.04 J/m², against a bar of 0.45 and 0.54 for predicting no change"}}, "known_limit": "Against measurements of liquid metals on crystals with a gap, this method's works of separation did worse than predicting no change. They are those of ideal, clean faces, and can be many times the measured ones, above all on diamond, SiC and nitrides. Our DFT code often warns that a k-mesh, which is shifted off Γ, lacks the crystal's symmetry. For 107 bulk crystals with that warning, the HSE06 gaps were within 0.1 eV of VASP's. Its effect on the slabs is untested.", "warnings": ["Nothing tests how far the two crystals would react in time, or whether this interface could be grown. Other faces, endings or oxygen contents can give very different values."], "caution": "Some of these results are doubtful; see the notes after them.", "substrate": {"formula": "AgScO2", "space_group": "R-3m", "lattice_lengths_A": [3.199, 3.199, 18.572], "face": "(01-12)", "cells_in_the_ending": 1, "outer_planes_before_relaxing": "O, AgSc at 0.6 Å, O at 1.2 Å, O at 2.7 Å", "on_the_relaxed_bare_face": "each element's outermost atom lies at a depth of 0.0 Å for O, 0.6 Å for Sc and 0.6 Å for Ag", "hse06_gap_eV": 3.52, "r2scan_rvv10_gap_without_spin_orbit_coupling_eV": 2.52, "spin_orbit_coupling_included": true, "bare_ionisation_energy_eV": 6.1, "bare_electron_affinity_eV": 2.58}, "film": {"formula": "MoSi2", "space_group": "I4/mmm", "lattice_lengths_A": [3.198, 3.198, 7.817], "face": "(001)", "cells_in_the_ending": 1, "outer_planes_before_relaxing": "Si, Mo at 1.3 Å, Si at 2.6 Å", "on_the_relaxed_bare_face": "each element's outermost atom lies at a depth of 0.0 Å for Si and 1.2 Å for Mo", "note": "The lattice lengths are the unstrained crystal's, and the bare levels the strained film's.", "bare_work_function_eV": 4.58}, "fit": "2 cells of MoSi₂(001) on 1 of AgScO₂(01-12), with [100] along [2-1-10], in 20.7 Å² and 46 atoms; the film is strained by +1.0% and +0.1% in the plane and +0.1% along its normal", "values": {"electron_barrier_eV": 0.74, "hole_barrier_eV": 2.78, "work_of_separation_J_per_m2": 1.99, "shortest_distance_across_A": 1.7, "interface_dipole_eV": 1.26}, "standard_errors": {}, "definitions": {"electron_barrier_eV": "The substrate's conduction edge less the Fermi level.", "hole_barrier_eV": "The Fermi level less the substrate's valence edge.", "work_of_separation_J_per_m2": "The energy to part the interface into two relaxed slabs, with the film still strained.", "shortest_distance_across_A": "The shortest distance between an atom of the substrate and one of the film.", "interface_dipole_eV": "How far joining raises the film's levels against the substrate's, from where a common vacuum level puts them."}, "search": ["the learned potential PET-MAD, with D3's dispersion, relaxed 32 placings, and has a work of separation of 2.20 J/m² for this one", "AgScO₂ ends, before relaxing and in one cell of its face, in O, AgSc at 0.6 Å, O at 1.2 Å, O at 2.7 Å", "MoSi₂ ends, before relaxing and in one cell of its face, in Si, Mo at 1.3 Å, Si at 2.6 Å"], "other_endings": [], "bonding": "shortest distance across 1.70 Å (Si–O, the film's atom first); contacts within 1.17 times their covalent radii and 0.7 Å of both atoms' shortest: Si–O 4.8 per nm² at 1.70 Å, Si–Ag 9.7 per nm² at 2.61–2.62 Å, Mo–Ag 4.8 per nm² at 2.97 Å, Mo–Sc 4.8 per nm² at 3.65 Å", "structure": {"cell_A": [[3.199, 0.0, 0.0], [0.0, 6.46, 0.0], [0.0, 0.0, 43.2]], "symbols": "O Ag Sc O O Ag Sc O O Ag Sc O O Ag Sc O O Ag Sc O O Ag Sc O O Ag Sc O Si Mo Si Si Mo Si Si Mo Si Si Mo Si Si Mo Si Si Mo Si", "substrate_atoms": 28, "positions_from_the_learned_potential_A": [[3.2, 3.62, 7.14], [3.2, 1.65, 7.72], [1.6, 4.68, 7.73], [0.0, 6.08, 8.16], [1.6, 4.47, 9.74], [1.6, 2.49, 10.32], [3.2, 5.76, 10.25], [1.6, 0.5, 10.86], [3.2, 5.27, 12.32], [3.2, 3.29, 12.91], [1.6, 0.06, 12.91], [3.2, 1.31, 13.5], [1.6, 6.06, 14.97], [1.6, 4.08, 15.56], [3.2, 0.85, 15.56], [1.6, 2.1, 16.16], [0.0, 0.4, 17.63], [3.2, 4.88, 18.22], [1.6, 1.65, 18.22], [3.2, 2.9, 18.81], [1.6, 1.23, 20.31], [1.6, 5.69, 20.81], [0.0, 2.45, 20.85], [1.6, 3.73, 21.49], [3.2, 2.05, 22.93], [1.62, 0.33, 24.19], [1.59, 3.26, 23.44], [3.2, 4.52, 24.16], [0.0, 1.4, 36.06], [1.6, 3.01, 34.83], [3.2, 1.4, 33.57], [1.6, 6.25, 32.27], [3.2, 1.4, 31.0], [1.6, 3.02, 29.71], [0.0, 1.4, 28.43], [1.6, 3.03, 27.16], [0.0, 1.41, 25.95], [0.0, 4.63, 36.06], [1.6, 6.24, 34.83], [3.2, 4.63, 33.57], [1.6, 3.02, 32.27], [3.2, 4.63, 31.0], [1.6, 6.24, 29.72], [3.2, 4.64, 28.43], [1.6, 6.23, 27.15], [0.0, 4.61, 25.86]], "relaxed_positions_A": [[3.2, 3.62, 7.14], [3.2, 1.65, 7.72], [1.6, 4.68, 7.73], [0.0, 6.08, 8.16], [1.6, 4.47, 9.74], [1.6, 2.49, 10.32], [3.2, 5.76, 10.25], [1.6, 0.5, 10.86], [3.2, 5.27, 12.32], [3.2, 3.29, 12.91], [1.6, 0.06, 12.91], [3.2, 1.31, 13.5], [1.6, 6.06, 14.97], [1.6, 4.08, 15.56], [3.2, 0.85, 15.56], [1.6, 2.1, 16.16], [0.0, 0.4, 17.63], [3.2, 4.88, 18.22], [1.6, 1.65, 18.22], [3.2, 2.9, 18.81], [1.6, 1.2, 20.28], [1.6, 5.69, 20.87], [-0.0, 2.43, 20.88], [1.6, 3.72, 21.48], [3.2, 2.02, 22.89], [1.61, 0.27, 24.17], [1.6, 3.21, 23.47], [3.2, 4.45, 24.17], [0.01, 1.32, 36.06], [1.6, 2.94, 34.82], [3.2, 1.32, 33.57], [1.6, 6.17, 32.27], [3.2, 1.32, 31.0], [1.6, 2.95, 29.7], [0.0, 1.32, 28.39], [1.6, 2.94, 27.11], [0.01, 1.37, 25.91], [0.01, 4.55, 36.06], [1.6, 6.17, 34.82], [3.2, 4.55, 33.57], [1.6, 2.94, 32.27], [3.2, 4.55, 31.0], [1.6, 6.16, 29.7], [3.2, 4.56, 28.41], [1.6, 6.16, 27.08], [0.0, 4.51, 25.86]], "largest_force_eV_per_A": 0.067}, "notes_on_the_results": {"warnings": ["The joined cell has rearranged, moving an atom of Ag in AgScO₂ by 1.8 Å, and another search could end elsewhere.", "The crystals have begun to react or mix, and the values include that. These atoms have lost at least half of their shortest bonds to their own crystal, and are bonded to the other: 1 Ag of AgScO₂ (from O to Si)."]}, "run_times": ["structure search with the learned potential PET-MAD and D3 (46 atoms): 127 s on 16 vCPUs (AMD EPYC).", "r²SCAN+rVV10 potentials and edges of a bulk crystal in our DFT code (4 atoms): 5 s on 16 vCPUs (AMD EPYC).", "HSE06 band edges of a bulk crystal in our DFT code (4 atoms): 9 s on 16 vCPUs (AMD EPYC).", "r²SCAN+rVV10 relaxation of a slab in our DFT code, 3 runs (18 to 46 atoms): 42 to 476 s each on 16 vCPUs (AMD EPYC, Intel Xeon).", "r²SCAN+rVV10 single point of a slab in our DFT code, 3 runs (18 to 46 atoms): 18 to 88 s each on 16 vCPUs (AMD EPYC, Intel Xeon)."]}